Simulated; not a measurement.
{"series": "Guests at the Σ11 (113)[1-10] symmetric tilt boundary of Cu (fcc)", "what_changes": "the guest", "about": "These values are gathered from the members' own records, and the series may have further members that aren't given here. A pair of members is compared in the methods that have both. The methods disagree on it if two put it in opposite orders, each by more than any stated margin, and it's otherwise too close to tell if one is within that margin. Signs are counted likewise. A percentage is null where the mean size is within the margin. Agreement between methods doesn't show that they're right.", "quantities": [{"quantity": "segregation energy, in eV: the guest's lowest form at the boundary less its lowest in the bulk, so negative where it's bound", "methods_and_checks": [{"for": ["H", "B", "C", "N", "O", "F", "Mg", "Al", "Si", "P", "S", "Cl", "Sc", "Ti", "V", "Ni", "Zn", "Ge", "Y", "Zr", "Nb", "Mo", "Ru", "Pd", "Ag", "In", "Hf", "Ta", "W", "Re", "Pt", "Au", "Bi"], "about": "r²SCAN relaxations, from a learned potential's search, with the other methods as single points on those structures, scaled to their own lattices. They're at 0 K, with one guest in a small periodic cell. In our tests on 14 cases in metals, twice the area moved the lowest segregation energy by 0.04 eV on average (6% of the mean size, and at most 0.20 eV), and the change in the work of separation by 0.05 eV on average (5% of the mean size, and at most 0.39 eV). Harder searches on other potentials found a form over 0.05 eV lower, in the bulk or at the boundary, in none of 40 random cases, and on the faces in 1 of 40. This sort missed its lab check, of segregation energies in metals. Differences between guests' enthalpies in one metal were off by 0.43 eV, or 139% of their measured size. The median of three of our higher-energy boundaries stood for a polycrystal. Ours is the lowest site's energy at 0 K, while a measurement is made hot, and averages over many sites."}, {"for": ["Cr", "Mn", "Fe", "Co"], "about": "r²SCAN relaxations, from a learned potential's search, with the other methods as single points on those structures, scaled to their own lattices. They're at 0 K, with one guest in a small periodic cell. In our tests on 14 cases in metals, twice the area moved the lowest segregation energy by 0.04 eV on average (6% of the mean size, and at most 0.20 eV), and the change in the work of separation by 0.05 eV on average (5% of the mean size, and at most 0.39 eV). Harder searches on other potentials found a form over 0.05 eV lower, in the bulk or at the boundary, in none of 40 random cases, and on the faces in 1 of 40. This sort missed its lab check, of segregation energies in metals. Differences between guests' enthalpies in one metal were off by 0.43 eV, or 139% of their measured size. The median of three of our higher-energy boundaries stood for a polycrystal. Ours is the lowest site's energy at 0 K, while a measurement is made hot, and averages over many sites."}], "members": [{"member": "H", "r²SCAN": -0.11, "PBEsol": -0.1, "RPBE": -0.08}, {"member": "B", "r²SCAN": -1.19, "PBEsol": -1.23, "RPBE": -0.97}, {"member": "C", "r²SCAN": -0.76, "PBEsol": -0.79, "RPBE": -0.54}, {"member": "N", "r²SCAN": -0.61, "PBEsol": -0.63, "RPBE": -0.44}, {"member": "O", "r²SCAN": -0.69, "PBEsol": -0.74, "RPBE": -0.58}, {"member": "F", "r²SCAN": -0.47, "PBEsol": -0.43, "RPBE": -0.4}, {"member": "Mg", "PBEsol": -0.26}, {"member": "Al", "r²SCAN": -0.1, "PBEsol": -0.12, "RPBE": -0.06}, {"member": "Si", "r²SCAN": -0.08, "PBEsol": -0.09, "RPBE": -0.06}, {"member": "P", "r²SCAN": -0.25, "PBEsol": -0.23}, {"member": "S", "r²SCAN": -0.38, "PBEsol": -0.35, "RPBE": -0.3}, {"member": "Cl", "r²SCAN": -0.51, "PBEsol": -0.46, "RPBE": -0.42}, {"member": "Sc", "r²SCAN": -0.36, "PBEsol": -0.36, "RPBE": -0.3}, {"member": "Ti", "PBEsol": -0.18, "RPBE": -0.14}, {"member": "V", "r²SCAN": -0.1, "PBEsol": -0.08, "RPBE": -0.07}, {"member": "Cr", "r²SCAN": -0.12, "PBEsol": -0.07, "RPBE": -0.07}, {"member": "Mn", "r²SCAN": -0.13, "PBEsol": -0.07, "RPBE": -0.07}, {"member": "Fe", "r²SCAN": -0.03, "PBEsol": 0.02, "RPBE": 0.02}, {"member": "Co", "r²SCAN": 0.0, "PBEsol": 0.04, "RPBE": 0.01}, {"member": "Ni", "r²SCAN": 0.02, "PBEsol": 0.02, "RPBE": 0.02}, {"member": "Zn", "r²SCAN": -0.08, "PBEsol": -0.09, "RPBE": -0.07}, {"member": "Ge", "r²SCAN": -0.15, "PBEsol": -0.15, "RPBE": -0.12}, {"member": "Y", "r²SCAN": -0.63, "PBEsol": -0.63, "RPBE": -0.54}, {"member": "Zr", "r²SCAN": -0.45, "PBEsol": -0.45, "RPBE": -0.36}, {"member": "Nb", "r²SCAN": -0.31, "PBEsol": -0.31, "RPBE": -0.23}, {"member": "Mo", "r²SCAN": -0.19, "RPBE": -0.12}, {"member": "Ru", "r²SCAN": 0.0, "PBEsol": -0.01, "RPBE": 0.03}, {"member": "Pd", "r²SCAN": -0.13, "PBEsol": -0.12, "RPBE": -0.1}, {"member": "Ag", "r²SCAN": -0.25, "PBEsol": -0.25}, {"member": "In", "r²SCAN": -0.38, "PBEsol": -0.39, "RPBE": -0.31}, {"member": "Hf", "r²SCAN": -0.39, "PBEsol": -0.4, "RPBE": -0.32}, {"member": "Ta", "PBEsol": -0.3}, {"member": "W", "r²SCAN": -0.19, "RPBE": -0.12}, {"member": "Re", "r²SCAN": -0.09, "PBEsol": -0.11, "RPBE": -0.03}, {"member": "Pt", "r²SCAN": -0.14, "PBEsol": -0.14, "RPBE": -0.09}, {"member": "Au", "r²SCAN": -0.26, "PBEsol": -0.26}, {"member": "Bi", "r²SCAN": -0.59, "PBEsol": -0.6, "RPBE": -0.49}]}, {"quantity": "change in the ideal work of separation, in eV for each guest, when the boundary is parted into two free faces, with the guest in its lowest form on or just under either face", "methods_and_checks": [{"for": ["H", "B", "C", "N", "O", "F", "Mg", "Al", "Si", "P", "S", "Cl", "Sc", "Ti", "V", "Ni", "Zn", "Ge", "Y", "Zr", "Nb", "Mo", "Ru", "Pd", "Ag", "In", "Hf", "Ta", "W", "Re", "Pt", "Au", "Bi"], "about": "r²SCAN relaxations, from a learned potential's search, with the other methods as single points on those structures, scaled to their own lattices. They're at 0 K, with one guest in a small periodic cell. In our tests on 14 cases in metals, twice the area moved the lowest segregation energy by 0.04 eV on average (6% of the mean size, and at most 0.20 eV), and the change in the work of separation by 0.05 eV on average (5% of the mean size, and at most 0.39 eV). Harder searches on other potentials found a form over 0.05 eV lower, in the bulk or at the boundary, in none of 40 random cases, and on the faces in 1 of 40. This sort passed its lab check, of the sign of a guest's effect on cohesion in metals. Most of those measurements are loose, and the size of the change is unchecked."}, {"for": ["Cr", "Mn", "Fe", "Co"], "about": "r²SCAN relaxations, from a learned potential's search, with the other methods as single points on those structures, scaled to their own lattices. They're at 0 K, with one guest in a small periodic cell. In our tests on 14 cases in metals, twice the area moved the lowest segregation energy by 0.04 eV on average (6% of the mean size, and at most 0.20 eV), and the change in the work of separation by 0.05 eV on average (5% of the mean size, and at most 0.39 eV). Harder searches on other potentials found a form over 0.05 eV lower, in the bulk or at the boundary, in none of 40 random cases, and on the faces in 1 of 40. This sort passed its lab check, of the sign of a guest's effect on cohesion in metals. Most of those measurements are loose, and the size of the change is unchecked."}], "members": [{"member": "H", "r²SCAN": -0.67, "PBEsol": -0.58, "RPBE": -0.57}, {"member": "B", "r²SCAN": 0.31, "PBEsol": 0.36, "RPBE": 0.43}, {"member": "C", "r²SCAN": -0.05, "PBEsol": 0.0, "RPBE": -0.08}, {"member": "N", "r²SCAN": -0.58, "PBEsol": -0.59, "RPBE": -0.59}, {"member": "O", "r²SCAN": -1.25, "PBEsol": -1.33, "RPBE": -1.21}, {"member": "F", "r²SCAN": -2.32, "PBEsol": -2.44, "RPBE": -2.22}, {"member": "Mg", "r²SCAN": -0.55, "PBEsol": -0.6, "RPBE": -0.26}, {"member": "Al", "r²SCAN": 0.02, "PBEsol": 0.01, "RPBE": 0.07}, {"member": "Si", "r²SCAN": -0.4, "PBEsol": -0.32, "RPBE": -0.25}, {"member": "P", "r²SCAN": -1.14, "PBEsol": -1.0, "RPBE": -0.92}, {"member": "S", "r²SCAN": -2.23, "PBEsol": -2.04, "RPBE": -1.95}, {"member": "Cl", "r²SCAN": -3.62, "PBEsol": -3.4, "RPBE": -3.35}, {"member": "Sc", "r²SCAN": -0.23, "RPBE": 0.1}, {"member": "Ti", "r²SCAN": -0.04, "PBEsol": -0.03, "RPBE": -0.06}, {"member": "V", "r²SCAN": 0.01, "PBEsol": -0.06, "RPBE": -0.04}, {"member": "Cr", "r²SCAN": -0.02}, {"member": "Mn", "r²SCAN": -0.03}, {"member": "Fe", "r²SCAN": -0.04, "PBEsol": -0.1, "RPBE": -0.09}, {"member": "Co", "r²SCAN": 0.0, "PBEsol": -0.05, "RPBE": -0.04}, {"member": "Ni", "r²SCAN": -0.03, "PBEsol": -0.03, "RPBE": -0.03}, {"member": "Zn", "PBEsol": -0.25}, {"member": "Ge", "r²SCAN": -0.8, "PBEsol": -0.73, "RPBE": -0.61}, {"member": "Y", "r²SCAN": -1.32, "PBEsol": -1.26, "RPBE": -0.75}, {"member": "Zr", "r²SCAN": -0.1, "PBEsol": -0.05, "RPBE": 0.1}, {"member": "Nb", "r²SCAN": 0.01, "PBEsol": 0.03, "RPBE": -0.04}, {"member": "Mo", "r²SCAN": -0.02, "PBEsol": -0.01, "RPBE": -0.08}, {"member": "Ru", "r²SCAN": 0.03, "PBEsol": 0.03, "RPBE": -0.03}, {"member": "Pd", "r²SCAN": 0.01, "PBEsol": 0.04, "RPBE": 0.03}, {"member": "Ag", "r²SCAN": -0.51, "PBEsol": -0.45, "RPBE": -0.46}, {"member": "In", "r²SCAN": -0.93, "PBEsol": -0.9, "RPBE": -0.76}, {"member": "Hf", "r²SCAN": 0.07, "PBEsol": 0.09}, {"member": "Ta", "r²SCAN": -0.02, "PBEsol": 0.0, "RPBE": -0.06}, {"member": "W", "r²SCAN": -0.07, "PBEsol": -0.05, "RPBE": -0.12}, {"member": "Re", "r²SCAN": -0.04, "PBEsol": -0.03, "RPBE": -0.1}, {"member": "Pt", "r²SCAN": 0.07, "PBEsol": 0.09, "RPBE": 0.09}, {"member": "Au", "r²SCAN": -0.38, "PBEsol": -0.31, "RPBE": -0.35}, {"member": "Bi", "r²SCAN": -2.52, "PBEsol": -2.35, "RPBE": -2.0}]}]}